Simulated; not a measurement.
{"material": "Pm-3m KHgF₃(110) on P4₂/nmc HfO₂(100)", "family": "junctions of semiconductors and insulators", "design": {"substrate": "HfO2 P4_2/nmc", "film": "KHgF3", "fit": 1}, "method": "One abrupt interface between two stoichiometric slabs in vacuum, at 0 K, with the film strained to the substrate. Each crystal was relaxed beforehand in r²SCAN+rVV10 in VASP. The learned potential PET-MAD ranked its faces and endings, and with D3 chose the arrangement, and but for a ferromagnet set the film's thinning and inner displacements and each slab's far face, which DFT holds as they are. r²SCAN+rVV10 in our DFT code (PAW, 480 eV, dipole correction) relaxed up to 6 Å on each side of the interface, and the same atoms of each slab alone, for up to three pairs of endings. The values are those of the pair with the highest work of separation less what its two cuts cost in the potential. Band edges are those of the unstrained bulk crystals in HSE06, plus any spin–orbit shift from r²SCAN in VASP, lined up by the atoms' potentials in each slab's middle, and followed to the interface along any field there.", "check_against_measurements": {"summary": "The valence offsets were compared with published measurements on 103 pairs, whatever face was measured, and the conduction offsets on 40, many of them derived from measured gaps. They were 0.91 and 0.93 eV off (root mean square). Half of the valence offsets were within 0.38 eV, but 19 missed by over 1 eV, and the worst by 3.9 eV. Sorted afterwards, those with a face that is said to be made neutral by a partly filled plane, or with a warning of a field, did no better than predicting no change, and those with a gap of over 6 eV were about 1.2 eV off. The work and the dipole are unchecked. About a fifth of the library was added after this comparison: most of its magnets, ordered alloys and semimetals, every crystal of over 24 atoms, and those with Pr, Nd or a noble gas.", "properties": {"valence offset": {"bar": "missed, with a mean error in a change of 0.92 eV, against a bar of 0.35 and 1.76 for predicting no change", "least_change_taken_as_resolved": "0.95 eV"}, "conduction offset": {"bar": "missed, with a mean error in a change of 0.70 eV, against a bar of 0.35 and 1.42 for predicting no change", "least_change_taken_as_resolved": "0.95 eV"}}}, "known_limit": "An outer plane is only partly filled on KHgF₃(110) (which keeps F of a plane of F₂). Such a face's bare levels may be far from a real surface's, and so may the line-up where the crystals hardly bond. The comparison with measurements didn't count these among its partly filled polar planes.", "warnings": ["Nothing tests whether the two crystals would react, or whether this interface could be grown. Other faces, endings or oxygen contents can give very different values."], "caution": "Some of these results are doubtful; see the notes after them.", "substrate": {"formula": "HfO2", "space_group": "P4_2/nmc", "lattice_lengths_A": [3.564, 3.564, 5.152], "face": "(100)", "cells_in_the_ending": 1, "outer_planes_before_relaxing": "HfO₂, HfO₂ at 1.8 Å", "hse06_gap_eV": 6.3, "spin_orbit_coupling_included": true, "bare_ionisation_energy_eV": 7.18, "bare_electron_affinity_eV": 0.88}, "film": {"formula": "KHgF3", "space_group": "Pm-3m", "lattice_lengths_A": [4.51, 4.51, 4.51], "face": "(110)", "cells_in_the_ending": 1, "outer_planes_before_relaxing": "F, KHgF at 1.6 Å", "hse06_gap_eV": 2.17, "spin_orbit_coupling_included": true, "bare_ionisation_energy_eV": 6.97, "bare_electron_affinity_eV": 4.8}, "fit": "2 cells of KHgF₃(110) on 3 of HfO₂(100), with [1-10] along [011], in 55.1 Å² and 169 atoms; the film is strained by −1.1% and −3.2% in the plane and +2.9% along its normal", "values": {"valence_offset_eV": 0.57, "conduction_offset_eV": -3.56, "work_of_separation_J_per_m2": 1.83, "shortest_distance_across_A": 2.02, "interface_dipole_eV": 0.36, "alignment": "straddling (type I), with the lower conduction edge in KHgF₃ and the higher valence edge in KHgF₃"}, "standard_errors": {}, "definitions": {"valence_offset_eV": "The film's valence edge less the substrate's.", "conduction_offset_eV": "The film's conduction edge less the substrate's.", "work_of_separation_J_per_m2": "The energy to part the interface into two relaxed slabs, with the film still strained.", "shortest_distance_across_A": "The shortest distance between an atom of the substrate and one of the film.", "interface_dipole_eV": "How far joining raises the film's levels against the substrate's, from where a common vacuum level puts them."}, "search": ["the learned potential PET-MAD, with D3's dispersion, relaxed 32 placings, and has a work of separation of 1.85 J/m² for this one", "HfO₂ ends, before relaxing and in one cell of its face, in HfO₂, HfO₂ at 1.8 Å", "KHgF₃ ends, before relaxing and in one cell of its face, in F, KHgF at 1.6 Å"], "other_endings": [], "bonding": "shortest distance across 2.02 Å (F–Hf, the film's atom first); contacts within 1.17 times their covalent radii and 0.7 Å of both atoms' shortest: F–Hf 5.4 per nm² at 2.02–2.07 Å, Hg–O 3.6 per nm² at 2.12 Å, K–O 3.6 per nm² at 2.90–2.94 Å", "structure": {"cell_A": [[3.564, 5.152, 0.0], [-7.128, 5.152, 0.0], [0.0, 0.0, 53.76]], "symbols": "Hf O O Hf O O Hf O O Hf O O Hf O O Hf O O Hf O O Hf O O Hf O O Hf O O Hf O O Hf O O Hf O O Hf O O Hf O O Hf O O Hf O O Hf O O Hf O O Hf O O Hf O O Hf O O Hf O O Hf O O Hf O O Hf O O Hf O O Hf O O Hf O O Hf O O Hf O O Hf O O Hf O O F K Hg F F F K Hg F F F K Hg F F F K Hg F F F K Hg F F F K Hg F F F K Hg F F F K Hg F F F K Hg F F F K Hg F F F K Hg F F F K Hg F F F K Hg F F F K Hg F F", "substrate_atoms": 99, "positions_from_the_learned_potential_A": [[-3.56, 7.2, 6.91], [-1.78, 6.06, 6.57], [-1.78, 8.49, 6.64], [-1.78, 4.68, 8.18], [-3.56, 5.85, 8.43], [-3.57, 8.47, 8.47], [-3.56, 7.67, 10.4], [-1.78, 6.72, 10.39], [-5.35, 4.14, 10.24], [-1.78, 5.15, 12.08], [-3.56, 6.19, 12.08], [-3.56, 8.77, 12.08], [-3.56, 7.73, 13.86], [-1.78, 6.69, 13.86], [-5.35, 4.11, 13.86], [-1.78, 5.15, 15.64], [-3.56, 6.19, 15.64], [-3.56, 8.77, 15.64], [-3.56, 7.73, 17.42], [-1.78, 6.69, 17.42], [-5.35, 4.11, 17.42], [-1.78, 5.15, 19.21], [-3.56, 6.19, 19.21], [-3.56, 8.77, 19.21], [-3.55, 7.71, 20.93], [-1.77, 6.7, 20.99], [-5.39, 4.17, 20.99], [-1.75, 4.95, 22.94], [-3.61, 6.0, 22.8], [-3.47, 8.62, 22.82], [-3.61, 7.33, 24.42], [-1.75, 6.32, 24.49], [-1.79, 8.81, 24.78], [-0.0, 2.05, 6.91], [-5.35, 6.06, 6.57], [1.78, 3.34, 6.64], [-5.35, 4.68, 8.18], [0.0, 0.69, 8.43], [-0.0, 3.31, 8.47], [0.0, 2.52, 10.4], [-5.35, 6.72, 10.39], [1.78, 4.14, 10.24], [-5.35, 5.15, 12.08], [0.0, 1.04, 12.08], [0.0, 3.61, 12.08], [0.0, 2.58, 13.86], [-5.35, 6.69, 13.86], [1.78, 4.11, 13.86], [-5.35, 5.15, 15.64], [0.0, 1.04, 15.64], [0.0, 3.61, 15.64], [0.0, 2.58, 17.42], [-5.35, 6.69, 17.42], [1.78, 4.11, 17.42], [-5.35, 5.15, 19.21], [0.0, 1.04, 19.21], [0.0, 3.61, 19.21], [-0.0, 2.52, 20.92], [-5.34, 6.75, 20.91], [1.86, 4.16, 21.04], [-5.38, 4.88, 23.02], [-0.05, 0.92, 22.8], [0.05, 3.53, 22.74], [0.04, 2.37, 24.41], [-5.41, 6.26, 24.62], [1.84, 3.59, 24.59], [-0.0, 7.2, 6.91], [1.78, 6.06, 6.57], [-1.78, 3.34, 6.64], [1.78, 4.68, 8.18], [0.0, 5.85, 8.43], [-3.57, 3.31, 8.47], [0.0, 7.67, 10.4], [-1.78, 1.57, 10.39], [-1.78, 4.14, 10.24], [1.78, 5.15, 12.08], [-0.0, 6.19, 12.08], [-3.56, 3.61, 12.08], [-3.56, 2.58, 13.86], [-1.78, 1.54, 13.86], [-1.78, 4.11, 13.86], [1.78, 5.15, 15.64], [-0.0, 6.19, 15.64], [-3.56, 3.61, 15.64], [-3.56, 2.58, 17.42], [-1.78, 1.54, 17.42], [-1.78, 4.11, 17.42], [1.78, 5.15, 19.21], [-0.0, 6.19, 19.21], [-3.56, 3.61, 19.21], [0.0, 7.71, 20.94], [-1.79, 1.59, 20.85], [-1.83, 4.13, 21.02], [1.83, 4.86, 23.01], [0.13, 6.05, 22.84], [-3.74, 3.47, 22.79], [0.02, 7.44, 24.43], [1.83, 6.27, 24.81], [-1.83, 3.61, 24.45], [0.63, 4.55, 47.19], [-1.82, 4.9, 46.33], [1.72, 6.18, 46.4], [-3.3, 2.77, 46.69], [-0.76, 2.6, 45.28], [1.13, 5.39, 44.26], [-0.01, 7.54, 42.97], [-0.02, 3.65, 43.35], [-2.05, 4.61, 43.33], [0.82, 4.89, 41.63], [-0.96, 2.31, 41.63], [-1.86, 4.89, 39.99], [1.71, 6.18, 39.99], [-0.07, 7.46, 39.99], [-0.96, 2.31, 38.35], [0.82, 4.89, 38.35], [-0.07, 7.46, 36.71], [-0.07, 3.6, 36.71], [-1.86, 4.89, 36.71], [0.82, 4.89, 35.07], [-0.96, 2.31, 35.07], [-1.86, 4.89, 33.43], [1.71, 6.18, 33.43], [-0.07, 7.46, 33.43], [-0.96, 2.31, 31.79], [0.82, 4.89, 31.79], [-0.27, 7.71, 30.21], [-0.2, 3.62, 30.16], [-1.49, 5.44, 29.82], [0.96, 4.75, 28.46], [-1.61, 2.48, 28.75], [-1.71, 4.87, 27.13], [1.91, 6.05, 26.98], [-0.07, 7.48, 26.51], [-0.1, 2.82, 26.38], [-2.93, 7.12, 47.19], [-5.39, 7.47, 46.33], [-1.84, 8.76, 46.4], [-6.86, 5.34, 46.69], [-4.32, 5.18, 45.28], [-2.44, 7.97, 44.26], [-3.58, 10.12, 42.97], [-3.59, 6.22, 43.35], [-5.61, 7.18, 43.33], [-2.75, 7.46, 41.63], [-4.53, 4.89, 41.63], [-5.42, 7.46, 39.99], [-1.86, 8.75, 39.99], [-3.64, 10.04, 39.99], [-4.53, 4.89, 38.35], [-2.75, 7.46, 38.35], [-3.64, 10.04, 36.71], [-3.64, 6.18, 36.71], [-5.42, 7.46, 36.71], [-2.75, 7.46, 35.07], [-4.53, 4.89, 35.07], [-5.42, 7.46, 33.43], [-1.86, 8.75, 33.43], [-3.64, 10.04, 33.43], [-4.53, 4.89, 31.79], [-2.75, 7.46, 31.79], [-3.71, 10.05, 30.54], [-3.57, 6.23, 30.13], [-5.47, 7.44, 30.47], [-2.69, 8.09, 28.86], [-4.03, 4.84, 28.4], [-5.29, 7.57, 27.86], [-5.54, 4.01, 26.9], [-6.82, 5.51, 27.99], [-3.4, 7.06, 26.42]], "relaxed_positions_A": [[-3.56, 7.2, 6.91], [-1.78, 6.06, 6.57], [-1.78, 8.49, 6.64], [-1.78, 4.68, 8.18], [-3.56, 5.85, 8.43], [-3.57, 8.47, 8.47], [-3.56, 7.67, 10.4], [-1.78, 6.72, 10.39], [-5.35, 4.14, 10.24], [-1.78, 5.15, 12.08], [-3.56, 6.19, 12.08], [-3.56, 8.77, 12.08], [-3.56, 7.73, 13.86], [-1.78, 6.69, 13.86], [-5.35, 4.11, 13.86], [-1.78, 5.15, 15.64], [-3.56, 6.19, 15.64], [-3.56, 8.77, 15.64], [-3.56, 7.73, 17.42], [-1.78, 6.69, 17.42], [-5.35, 4.11, 17.42], [-1.78, 5.15, 19.21], [-3.56, 6.19, 19.21], [-3.56, 8.77, 19.21], [-3.55, 7.71, 20.93], [-1.76, 6.68, 21.01], [-5.41, 4.15, 20.98], [-1.7, 4.98, 22.9], [-3.58, 5.99, 22.8], [-3.46, 8.62, 22.82], [-3.6, 7.32, 24.41], [-1.73, 6.32, 24.49], [-1.8, 8.81, 24.79], [-0.0, 2.05, 6.91], [-5.35, 6.06, 6.57], [1.78, 3.34, 6.64], [-5.35, 4.68, 8.18], [0.0, 0.69, 8.43], [-0.0, 3.31, 8.47], [0.0, 2.52, 10.4], [-5.35, 6.72, 10.39], [1.78, 4.14, 10.24], [-5.35, 5.15, 12.08], [0.0, 1.04, 12.08], [0.0, 3.61, 12.08], [0.0, 2.58, 13.86], [-5.35, 6.69, 13.86], [1.78, 4.11, 13.86], [-5.35, 5.15, 15.64], [0.0, 1.04, 15.64], [0.0, 3.61, 15.64], [0.0, 2.58, 17.42], [-5.35, 6.69, 17.42], [1.78, 4.11, 17.42], [-5.35, 5.15, 19.21], [0.0, 1.04, 19.21], [0.0, 3.61, 19.21], [-0.01, 2.51, 20.92], [-5.34, 6.72, 20.97], [1.88, 4.14, 21.03], [-5.38, 4.9, 22.97], [-0.08, 0.94, 22.8], [0.07, 3.54, 22.74], [0.05, 2.38, 24.4], [-5.41, 6.27, 24.59], [1.85, 3.6, 24.6], [-0.0, 7.2, 6.91], [1.78, 6.06, 6.57], [-1.78, 3.34, 6.64], [1.78, 4.68, 8.18], [0.0, 5.85, 8.43], [-3.57, 3.31, 8.47], [0.0, 7.67, 10.4], [-1.78, 1.57, 10.39], [-1.78, 4.14, 10.24], [1.78, 5.15, 12.08], [0.0, 6.19, 12.08], [-3.56, 3.61, 12.08], [-3.56, 2.58, 13.86], [-1.78, 1.54, 13.86], [-1.78, 4.11, 13.86], [1.78, 5.15, 15.64], [0.0, 6.19, 15.64], [-3.56, 3.61, 15.64], [-3.56, 2.58, 17.42], [-1.78, 1.54, 17.42], [-1.78, 4.11, 17.42], [1.78, 5.15, 19.21], [0.0, 6.19, 19.21], [-3.56, 3.61, 19.21], [0.01, 7.7, 20.93], [-1.79, 1.58, 20.85], [-1.83, 4.11, 21.02], [1.84, 4.84, 23.0], [0.17, 6.06, 22.85], [-3.8, 3.46, 22.78], [0.01, 7.47, 24.43], [1.84, 6.27, 24.85], [-1.83, 3.61, 24.39], [0.61, 4.53, 47.11], [-1.84, 4.88, 46.25], [1.7, 6.16, 46.32], [-3.32, 2.75, 46.62], [-0.78, 2.58, 45.2], [1.1, 5.38, 44.18], [-0.04, 7.52, 42.89], [-0.05, 3.63, 43.27], [-2.07, 4.59, 43.25], [0.79, 4.87, 41.55], [-0.99, 2.29, 41.55], [-1.88, 4.87, 39.91], [1.68, 6.16, 39.91], [-0.1, 7.45, 39.91], [-0.99, 2.29, 38.27], [0.79, 4.87, 38.27], [-0.1, 7.45, 36.63], [-0.1, 3.58, 36.63], [-1.88, 4.87, 36.63], [0.79, 4.87, 34.99], [-0.99, 2.29, 34.99], [-1.88, 4.87, 33.35], [1.68, 6.16, 33.35], [-0.1, 7.45, 33.35], [-0.99, 2.29, 31.71], [0.79, 4.87, 31.71], [-0.3, 7.71, 30.07], [-0.22, 3.62, 30.09], [-1.51, 5.44, 29.7], [1.17, 4.84, 28.63], [-1.61, 2.54, 28.71], [-1.82, 4.83, 27.03], [1.88, 6.0, 26.95], [-0.03, 7.58, 26.5], [-0.12, 2.83, 26.37], [-2.96, 7.11, 47.11], [-5.41, 7.45, 46.25], [-1.87, 8.74, 46.32], [-6.89, 5.32, 46.62], [-4.34, 5.16, 45.2], [-2.46, 7.95, 44.18], [-3.6, 10.1, 42.89], [-3.61, 6.21, 43.27], [-5.63, 7.16, 43.25], [-2.77, 7.45, 41.55], [-4.55, 4.87, 41.55], [-5.44, 7.45, 39.91], [-1.88, 8.73, 39.91], [-3.66, 10.02, 39.91], [-4.55, 4.87, 38.27], [-2.77, 7.45, 38.27], [-3.66, 10.02, 36.63], [-3.66, 6.16, 36.63], [-5.44, 7.45, 36.63], [-2.77, 7.45, 34.99], [-4.55, 4.87, 34.99], [-5.44, 7.45, 33.35], [-1.88, 8.73, 33.35], [-3.66, 10.02, 33.35], [-4.55, 4.87, 31.71], [-2.77, 7.45, 31.71], [-3.76, 10.06, 30.47], [-3.6, 6.23, 30.05], [-5.48, 7.46, 30.44], [-2.75, 8.11, 28.83], [-4.05, 4.8, 28.42], [-5.28, 7.64, 27.82], [-5.59, 4.09, 26.85], [-6.78, 5.58, 28.0], [-3.4, 7.04, 26.4]], "largest_force_eV_per_A": 0.052}, "notes_on_the_results": {"warnings": ["The interface has rearranged, moving an atom of F in KHgF₃ by 2.5 Å. The work includes that, and another search could end elsewhere."]}, "run_times": ["structure search with the learned potential PET-MAD and D3 (169 atoms): 459 s on 16 vCPUs (AMD EPYC).", "r²SCAN+rVV10 potentials and edges of a bulk crystal in our DFT code, 2 runs (5 to 6 atoms): 4 s each on 16 vCPUs (AMD EPYC).", "HSE06 band edges of a bulk crystal in our DFT code, 2 runs (5 to 6 atoms): 7 to 11 s each on 16 vCPUs (AMD EPYC, Intel Xeon).", "r²SCAN+rVV10 relaxation of a slab in our DFT code, 3 runs (70 to 169 atoms): 54 to 1,063 s each on 16 vCPUs (AMD EPYC).", "r²SCAN+rVV10 single point of a slab in our DFT code, 3 runs (70 to 169 atoms): 58 to 365 s each on 16 vCPUs (AMD EPYC)."]}